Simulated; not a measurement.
{"material": "P4/mbm V₃B₂(201) on Pca2₁ Bi₂MoO₆(100)", "family": "metals on semiconductors and insulators", "design": {"substrate": "Bi2MoO6", "film": "V3B2", "fit": 1}, "method": "One abrupt interface between two stoichiometric slabs in vacuum, at 0 K, with the film strained to the substrate. Indices are on the axes of each space group's standard setting. Each crystal was relaxed beforehand in r²SCAN+rVV10 in VASP. The learned potential PET-MAD ranked its faces and endings, and with D3 chose the arrangement, and but for magnetic metals and some other magnets set the film's thinning and inner displacements and each slab's far face, which DFT holds as they are. r²SCAN+rVV10 in our DFT code (PAW, 480 eV, dipole correction) relaxed up to 6 Å on each side of the interface, and the same atoms of each slab alone, for up to three pairs of endings. The values are those of the pair with the highest work of separation less the cost of its two cuts, which is the potential's less what the bare slabs gain in DFT. Band edges are those of the unstrained bulk crystals in HSE06, plus any spin–orbit shift from r²SCAN in VASP, lined up by the atoms' potentials in each slab's middle, and followed to the interface along any field there.", "check_against_measurements": {"summary": "The barriers were compared with published measurements on 249 pairs, whatever face was measured and with a pair's two barriers related by its measured gap, and were 0.45 eV off for electrons and 0.53 for holes (root mean square), with the largest misses on wide gaps. Their differences between two substrates under one metal beat predicting none, though for electrons only narrowly without the gaps of over 5 eV, but those between two metals on one substrate didn't: they were 0.44 eV off against 0.38, though 70% of those measured at 0.2 eV or more had the right sign. The works were compared with those of 62 pairs, mostly from liquid drops on ceramics or glass and then raised by 28% (the median by which the solid metals' calculated surface energies exceed their liquids' measured surface tensions), and were 0.76 J/m² too high on average, most of all on nitrides, SiC and diamond, and their differences were worse than predicting none (1.04 against 0.54 J/m²). The dipole is unchecked. Where two metals' barriers were calculated to differ by 0.65 eV or more, the measured difference was typically a third of that, so a ranking of metals is the calculation's, and may not hold in real contacts. The 25 electron barriers that were calculated at 0.6 eV or less, with 1.5 eV or more for holes, were 0.5 eV too low on average. About a fifth of the library was added after this comparison: most of its magnets, ordered alloys and semimetals, every crystal of over 24 atoms, and those with Pr, Nd or a noble gas. Eleven electron barriers with those metals, seven of them Cr's, were then 0.77 eV off, or 0.43 without Cr on BN, which was 2.2 eV too low. Three more were stopped unfinished.", "properties": {"electron barrier": {"bar": "missed, with an error in a change of substrate of 0.63 eV, against a bar of 0.40 and 1.31 for predicting no change", "least_change_taken_as_resolved": "0.65 eV"}, "hole barrier": {"bar": "missed, with an error in a change of substrate of 0.80 eV, against a bar of 0.40 and 1.71 for predicting no change", "least_change_taken_as_resolved": "0.8 eV"}}, "failed": {"a barrier's change between two metals on one substrate": "an error of 0.44 eV, against a bar of 0.40 and 0.38 for predicting no change", "work of separation": "an error in a change of 1.04 J/m², against a bar of 0.45 and 0.54 for predicting no change"}}, "known_limit": "Against measurements of liquid metals on crystals with a gap, this method's works of separation did worse than predicting no change. They are those of ideal, clean faces, and can be many times the measured ones, above all on diamond, SiC and nitrides.", "warnings": ["Only those faces of Bi₂MoO₆ that have small cells were tried, so it may have one of lower energy.", "Nothing tests how far the two crystals would react in time, or whether this interface could be grown. Other faces, endings or oxygen contents can give very different values."], "caution": "Some of these results are doubtful; see the notes after them.", "substrate": {"formula": "Bi2MoO6", "space_group": "Pca2_1", "lattice_lengths_A": [5.474, 16.184, 5.473], "face": "(100)", "cells_in_the_ending": 1, "outer_planes_before_relaxing": "O₃, O at 0.6 Å, Bi₂O₂ at 1.4 Å, Bi₂Mo₂ at 1.7 Å (the cut goes through a plane of O₆, and leaves it partly filled, with O₃)", "on_the_relaxed_bare_face": "each element's outermost atom lies at a depth of 0.0 Å for O, 0.9 Å for Bi and 1.3 Å for Mo", "hse06_gap_eV": 3.05, "r2scan_rvv10_gap_without_spin_orbit_coupling_eV": 2.25, "spin_orbit_coupling_included": true, "bare_ionisation_energy_eV": 7.58, "bare_electron_affinity_eV": 4.53}, "film": {"formula": "V3B2", "space_group": "P4/mbm", "lattice_lengths_A": [5.698, 5.698, 3.003], "face": "(201)", "cells_in_the_ending": 1, "outer_planes_before_relaxing": "V₂B₂, V₄ at 0.6 Å, B₂ at 0.9 Å, V₂B₂ at 2.1 Å", "on_the_relaxed_bare_face": "each element's outermost atom lies at a depth of 0.0 Å for B and 0.2 Å for V", "note": "The lattice lengths are the unstrained crystal's, and the bare levels the strained film's.", "bare_work_function_eV": 4.59}, "fit": "2 cells of V₃B₂(201) on 1 of Bi₂MoO₆(100), with [010] along [001], in 88.6 Å² and 246 atoms; the film is strained by −2.2% and −4.0% in the plane and +1.3% along its normal", "values": {"electron_barrier_eV": 0.17, "hole_barrier_eV": 2.88, "work_of_separation_J_per_m2": 2.83, "shortest_distance_across_A": 1.88, "interface_dipole_eV": -0.11}, "standard_errors": {"work_of_separation_J_per_m2": 0.01, "electron_barrier_eV": 0.2, "hole_barrier_eV": 0.2, "interface_dipole_eV": 0.24, "shortest_distance_across_A": 0.01}, "definitions": {"electron_barrier_eV": "The substrate's conduction edge less the Fermi level.", "hole_barrier_eV": "The Fermi level less the substrate's valence edge.", "work_of_separation_J_per_m2": "The energy to part the interface into two relaxed slabs, with the film still strained.", "shortest_distance_across_A": "The shortest distance between an atom of the substrate and one of the film.", "interface_dipole_eV": "How far joining raises the film's levels against the substrate's, from where a common vacuum level puts them.", "standard_errors": "Rough allowances for tied endings, a field in a slab, charge in r²SCAN's bands or a semimetal's gap on the k-mesh. They aren't statistical, and leave out the method's own error."}, "search": ["the learned potential PET-MAD, with D3's dispersion, relaxed 48 placings of 3 pairs of endings, and has a work of separation of 3.12 J/m² for this one", "Bi₂MoO₆ ends, before relaxing and in one cell of its face, in O₃, O at 0.6 Å, Bi₂O₂ at 1.4 Å, Bi₂Mo₂ at 1.7 Å (the cut goes through a plane of O₆, and leaves it partly filled, with O₃)", "V₃B₂ ends, before relaxing and in one cell of its face, in V₂B₂, V₄ at 0.6 Å, B₂ at 0.9 Å, V₂B₂ at 2.1 Å"], "other_endings": ["in the same DFT with Bi₂MoO₆ ending in another arrangement of the same planes, which ranks 0.01 J/m² behind: electron barrier 0.09 eV, hole barrier 2.95 eV, dipole −0.38 eV and work of separation 2.81 J/m², with a bare ionisation energy of 7.92 eV for Bi₂MoO₆ and V–O nearest across (its joined cell's furthest atom, of O, moved 2.14 Å; less sure, for charge in r²SCAN's own bands, a rearranged joined cell, a rearranged bare slab and the start of a reaction or of mixing)", "in the same DFT with Bi₂MoO₆ ending in O, BiO at 0.8 Å, BiMoO at 1.2 Å, O₅ at 2.4 Å (the cut goes through a plane of O₄, and leaves it partly filled, with O), which ranks 1.03 J/m² behind: electron barrier 0.26 eV, hole barrier 2.78 eV, dipole +0.55 eV and work of separation 1.71 J/m², with a bare ionisation energy of 6.83 eV for Bi₂MoO₆ and V–O nearest across (its joined cell's furthest atom, of O, moved 2.05 Å; less sure, for charge in r²SCAN's own bands, a rearranged joined cell and the start of a reaction or of mixing)", "another pair of endings ties with the first, in this ranking or in the potential's alone, so its values could have come first"], "bonding": "shortest distance across 1.88 Å (V–O, the film's atom first); contacts within 1.17 times their covalent radii and 0.7 Å of both atoms' shortest: V–O 18.1 per nm² at 1.88–2.16 Å, V–Mo 1.1 per nm² at 2.52 Å, B–Bi 1.1 per nm² at 2.53 Å", "structure": {"cell_A": [[5.473, 0.0, 0.0], [0.0, 16.184, 0.0], [0.0, 0.0, 44.8]], "symbols": "O O O O O O Bi Bi Mo Mo Bi Bi O O O O O O O O O O O O Bi Bi Mo Mo Bi Bi O O O O O O O O O O O O Bi Bi Mo Mo Bi Bi O O O O O O O O O O O O Bi Bi Mo Mo Bi Bi O O O O O O O O O O O O Bi Bi Mo Mo Bi Bi O O O O O O O O O O O O Bi Bi Mo Mo Bi Bi O O O O O O O O O O O O Bi Bi Mo Mo Bi Bi O O O O O O B B V V V V V V B B B B V V V V V V B B B B V V V V V V B B B B V V V V V V B B B B V V V V V V B B B B V V V V V V B B B B V V V V V V B B B B V V V V V V B B B B V V V V V V B B B B V V V V V V B B B B V V V V V V B B B B V V V V V V B B", "substrate_atoms": 126, "positions_from_the_learned_potential_A": [[1.39, 3.94, 6.64], [0.9, 16.09, 6.75], [3.59, 8.0, 6.72], [3.85, 11.9, 7.1], [0.73, 13.33, 7.05], [3.81, 5.18, 7.33], [2.24, 14.82, 7.62], [5.08, 6.89, 7.55], [2.51, 4.05, 7.92], [5.3, 12.09, 8.0], [2.87, 9.38, 8.21], [0.13, 1.26, 8.21], [0.44, 10.42, 8.18], [2.94, 2.34, 8.25], [1.53, 4.75, 9.24], [1.91, 12.65, 9.26], [1.55, 16.08, 9.32], [4.35, 7.99, 9.3], [1.62, 8.06, 9.42], [4.31, 16.15, 9.37], [4.7, 12.69, 9.58], [4.22, 4.33, 9.8], [0.61, 2.37, 10.3], [3.39, 10.49, 10.29], [2.8, 1.18, 10.64], [0.12, 9.24, 10.68], [2.81, 12.21, 10.71], [0.11, 4.09, 10.83], [2.71, 6.74, 10.88], [5.45, 14.88, 10.91], [0.56, 5.87, 11.25], [3.24, 13.93, 11.25], [1.5, 11.82, 11.82], [2.05, 3.77, 11.91], [1.56, 0.03, 12.08], [4.35, 8.11, 12.08], [1.61, 8.12, 12.19], [4.28, 0.02, 12.2], [4.77, 3.78, 12.39], [4.2, 11.85, 12.48], [0.51, 13.89, 13.14], [3.34, 5.83, 13.21], [2.75, 14.92, 13.4], [0.08, 6.83, 13.42], [2.84, 4.06, 13.47], [0.1, 12.13, 13.56], [2.81, 9.36, 13.61], [0.02, 1.27, 13.63], [0.6, 10.36, 13.82], [3.25, 2.29, 13.89], [1.47, 4.33, 14.55], [2.03, 12.4, 14.64], [1.55, 16.16, 14.83], [4.35, 8.06, 14.84], [1.61, 8.06, 14.92], [4.28, 16.16, 14.93], [4.77, 12.4, 15.12], [4.2, 4.33, 15.22], [0.51, 2.29, 15.88], [3.34, 10.36, 15.95], [2.75, 1.27, 16.14], [0.08, 9.36, 16.16], [2.84, 12.13, 16.2], [0.1, 4.06, 16.3], [2.81, 6.83, 16.35], [0.02, 14.92, 16.37], [0.6, 5.83, 16.55], [3.25, 13.89, 16.62], [1.47, 11.85, 17.29], [2.03, 3.78, 17.38], [1.55, 0.02, 17.57], [4.35, 8.12, 17.58], [1.61, 8.12, 17.66], [4.28, 0.02, 17.67], [4.77, 3.78, 17.86], [4.2, 11.85, 17.96], [0.51, 13.89, 18.62], [3.34, 5.83, 18.69], [2.75, 14.92, 18.88], [0.08, 6.83, 18.89], [2.84, 4.06, 18.94], [0.1, 12.13, 19.04], [2.81, 9.36, 19.08], [0.02, 1.27, 19.1], [0.6, 10.36, 19.29], [3.25, 2.29, 19.36], [1.47, 4.33, 20.02], [2.03, 12.4, 20.12], [1.58, 0.01, 20.33], [4.36, 8.13, 20.33], [1.61, 8.11, 20.47], [4.38, 16.18, 20.47], [4.8, 12.4, 20.62], [4.21, 4.36, 20.71], [0.64, 2.28, 21.46], [3.38, 10.48, 21.57], [2.82, 1.24, 21.63], [0.07, 9.43, 21.63], [2.93, 12.29, 21.65], [0.06, 3.96, 21.78], [2.9, 6.89, 21.79], [0.06, 14.93, 21.8], [0.84, 5.54, 22.26], [3.33, 14.07, 21.82], [1.59, 12.27, 22.92], [2.1, 2.86, 23.82], [1.7, 16.16, 23.05], [4.42, 8.07, 23.04], [1.68, 7.99, 23.26], [4.55, 16.09, 23.35], [4.68, 3.66, 23.34], [4.35, 12.31, 23.42], [0.85, 13.63, 25.25], [3.12, 5.71, 23.97], [2.99, 14.87, 24.45], [0.19, 6.71, 24.18], [3.14, 4.07, 24.64], [0.3, 11.99, 24.43], [2.82, 9.56, 24.52], [0.6, 1.13, 24.67], [0.61, 10.22, 24.35], [4.52, 3.54, 26.0], [1.5, 4.72, 25.92], [0.81, 7.63, 26.13], [4.18, 0.6, 26.05], [4.61, 11.6, 26.06], [4.69, 8.23, 38.16], [0.72, 4.18, 38.16], [0.3, 6.37, 37.96], [5.11, 2.33, 37.96], [4.09, 4.62, 37.83], [1.32, 8.67, 37.83], [2.29, 2.9, 37.36], [3.12, 6.94, 37.36], [3.46, 9.11, 37.37], [1.95, 5.06, 37.37], [4.67, 6.08, 36.12], [0.74, 10.13, 36.12], [0.35, 4.24, 35.94], [5.06, 8.29, 35.94], [4.08, 2.5, 35.69], [1.33, 6.54, 35.69], [2.34, 8.82, 35.37], [3.07, 4.78, 35.37], [3.47, 6.95, 35.19], [1.94, 2.91, 35.19], [4.68, 3.96, 34.04], [0.73, 8.01, 34.04], [0.35, 2.09, 33.88], [5.06, 6.14, 33.88], [4.07, 8.44, 33.58], [1.34, 4.39, 33.58], [2.33, 6.69, 33.28], [3.08, 2.65, 33.28], [3.47, 4.82, 33.12], [1.94, 8.87, 33.12], [4.68, 9.93, 31.97], [0.73, 5.88, 31.96], [0.35, 8.06, 31.81], [5.06, 4.01, 31.8], [4.08, 6.3, 31.51], [1.34, 2.26, 31.49], [2.32, 4.56, 31.19], [3.09, 8.61, 31.2], [3.47, 2.69, 31.03], [1.95, 6.74, 31.05], [4.7, 7.8, 29.89], [0.73, 3.74, 29.84], [0.37, 5.92, 29.72], [5.06, 9.97, 29.73], [4.09, 4.16, 29.41], [1.35, 8.21, 29.42], [2.33, 2.42, 29.14], [3.1, 6.46, 29.16], [3.48, 8.66, 28.96], [1.94, 4.62, 28.95], [4.7, 5.68, 27.81], [0.75, 9.72, 27.83], [0.42, 3.8, 27.51], [5.05, 7.85, 27.65], [4.07, 2.05, 27.24], [1.38, 6.11, 27.23], [2.37, 8.36, 27.09], [3.07, 4.31, 27.09], [3.5, 6.53, 26.99], [1.99, 2.36, 27.0], [4.69, 0.13, 38.16], [0.72, 12.27, 38.16], [0.3, 14.46, 37.96], [5.11, 10.42, 37.96], [4.09, 12.71, 37.83], [1.32, 0.57, 37.83], [2.29, 10.99, 37.36], [3.12, 15.03, 37.36], [3.46, 1.02, 37.37], [1.95, 13.15, 37.37], [4.67, 14.17, 36.12], [0.74, 2.04, 36.12], [0.35, 12.33, 35.94], [5.06, 0.19, 35.94], [4.08, 10.59, 35.69], [1.33, 14.63, 35.69], [2.34, 0.73, 35.37], [3.07, 12.87, 35.37], [3.47, 15.04, 35.19], [1.94, 11.0, 35.19], [4.68, 12.05, 34.04], [0.73, 16.1, 34.04], [0.35, 10.18, 33.88], [5.06, 14.23, 33.88], [4.07, 0.35, 33.58], [1.34, 12.49, 33.58], [2.33, 14.78, 33.28], [3.08, 10.74, 33.28], [3.47, 12.91, 33.12], [1.94, 0.77, 33.12], [4.68, 1.83, 31.95], [0.72, 13.97, 31.96], [0.35, 16.15, 31.8], [5.06, 12.1, 31.8], [4.07, 14.4, 31.5], [1.34, 10.36, 31.51], [2.32, 12.66, 31.2], [3.08, 0.52, 31.19], [3.47, 10.79, 31.05], [1.94, 14.83, 31.04], [4.68, 15.88, 29.87], [0.72, 11.84, 29.88], [0.35, 14.01, 29.71], [5.06, 1.87, 29.7], [4.06, 12.25, 29.41], [1.33, 0.1, 29.38], [2.33, 10.51, 29.15], [3.06, 14.55, 29.14], [3.47, 0.56, 28.94], [1.92, 12.71, 28.93], [4.67, 13.76, 27.83], [0.74, 1.59, 27.78], [0.35, 11.85, 27.67], [4.98, 15.9, 27.64], [4.09, 10.13, 27.28], [1.26, 14.13, 27.02], [2.4, 0.23, 27.0], [3.1, 12.35, 27.09], [3.39, 14.46, 27.02], [1.94, 10.54, 26.95]], "relaxed_positions_A": [[1.39, 3.94, 6.64], [0.9, 16.09, 6.75], [3.59, 8.0, 6.72], [3.85, 11.9, 7.1], [0.73, 13.33, 7.05], [3.81, 5.18, 7.33], [2.24, 14.82, 7.62], [5.08, 6.89, 7.55], [2.51, 4.05, 7.92], [5.3, 12.09, 8.0], [2.87, 9.38, 8.21], [0.13, 1.26, 8.21], [0.44, 10.42, 8.18], [2.94, 2.34, 8.25], [1.53, 4.75, 9.24], [1.91, 12.65, 9.26], [1.55, 16.08, 9.32], [4.35, 7.99, 9.3], [1.62, 8.06, 9.42], [4.31, 16.15, 9.37], [4.7, 12.69, 9.58], [4.22, 4.33, 9.8], [0.61, 2.37, 10.3], [3.39, 10.49, 10.29], [2.8, 1.18, 10.64], [0.12, 9.24, 10.68], [2.81, 12.21, 10.71], [0.11, 4.09, 10.83], [2.71, 6.74, 10.88], [5.45, 14.88, 10.91], [0.56, 5.87, 11.25], [3.24, 13.93, 11.25], [1.5, 11.82, 11.82], [2.05, 3.77, 11.91], [1.56, 0.03, 12.08], [4.35, 8.11, 12.08], [1.61, 8.12, 12.19], [4.28, 0.02, 12.2], [4.77, 3.78, 12.39], [4.2, 11.85, 12.48], [0.51, 13.89, 13.14], [3.34, 5.83, 13.21], [2.75, 14.92, 13.4], [0.08, 6.83, 13.42], [2.84, 4.06, 13.47], [0.1, 12.13, 13.56], [2.81, 9.36, 13.61], [0.02, 1.27, 13.63], [0.6, 10.36, 13.82], [3.25, 2.29, 13.89], [1.47, 4.33, 14.55], [2.03, 12.4, 14.64], [1.55, 16.16, 14.83], [4.35, 8.06, 14.84], [1.61, 8.06, 14.92], [4.28, 16.16, 14.93], [4.77, 12.4, 15.12], [4.2, 4.33, 15.22], [0.51, 2.29, 15.88], [3.34, 10.36, 15.95], [2.75, 1.27, 16.14], [0.08, 9.36, 16.16], [2.84, 12.13, 16.2], [0.1, 4.06, 16.3], [2.81, 6.83, 16.35], [0.02, 14.92, 16.37], [0.6, 5.83, 16.55], [3.25, 13.89, 16.62], [1.47, 11.85, 17.29], [2.03, 3.78, 17.38], [1.55, 0.02, 17.57], [4.35, 8.12, 17.58], [1.61, 8.12, 17.66], [4.28, 0.02, 17.67], [4.77, 3.78, 17.86], [4.2, 11.85, 17.96], [0.51, 13.89, 18.62], [3.34, 5.83, 18.69], [2.75, 14.92, 18.88], [0.08, 6.83, 18.89], [2.84, 4.06, 18.94], [0.1, 12.13, 19.04], [2.81, 9.36, 19.08], [0.02, 1.27, 19.1], [0.6, 10.36, 19.29], [3.25, 2.29, 19.36], [1.47, 4.33, 20.02], [2.03, 12.4, 20.12], [1.6, 0.03, 20.28], [4.37, 8.1, 20.32], [1.62, 8.08, 20.43], [4.38, 16.19, 20.49], [4.74, 12.41, 20.57], [4.21, 4.37, 20.66], [0.63, 2.28, 21.42], [3.4, 10.44, 21.5], [2.79, 1.26, 21.63], [0.04, 9.45, 21.61], [2.94, 12.27, 21.68], [0.06, 3.96, 21.75], [2.89, 6.87, 21.77], [0.06, 14.91, 21.81], [0.81, 5.56, 22.23], [3.29, 14.06, 21.83], [1.52, 12.19, 22.91], [2.05, 2.87, 23.78], [1.63, 16.18, 22.95], [4.4, 8.07, 23.01], [1.66, 8.0, 23.22], [4.55, 15.95, 23.45], [4.6, 3.66, 23.28], [4.31, 12.24, 23.35], [0.8, 13.54, 25.3], [3.1, 5.72, 23.98], [2.92, 14.77, 24.53], [0.18, 6.72, 24.15], [3.11, 4.06, 24.6], [0.27, 11.93, 24.38], [2.8, 9.56, 24.5], [0.55, 1.07, 24.64], [0.52, 10.15, 24.36], [4.49, 3.52, 25.99], [1.47, 4.74, 25.92], [0.81, 7.63, 26.12], [4.18, 0.62, 26.04], [4.56, 11.6, 26.03], [4.68, 8.25, 38.18], [0.71, 4.2, 38.18], [0.28, 6.39, 37.98], [5.1, 2.35, 37.98], [4.08, 4.64, 37.85], [1.3, 8.69, 37.85], [2.28, 2.92, 37.38], [3.11, 6.96, 37.38], [3.44, 9.13, 37.39], [1.94, 5.08, 37.39], [4.65, 6.1, 36.15], [0.73, 10.15, 36.15], [0.34, 4.26, 35.96], [5.04, 8.31, 35.96], [4.06, 2.51, 35.72], [1.32, 6.56, 35.71], [2.32, 8.84, 35.39], [3.06, 4.8, 35.39], [3.45, 6.97, 35.21], [1.93, 2.93, 35.21], [4.66, 3.98, 34.06], [0.72, 8.03, 34.06], [0.33, 2.11, 33.9], [5.05, 6.16, 33.9], [4.06, 8.46, 33.6], [1.32, 4.41, 33.6], [2.31, 6.71, 33.3], [3.07, 2.66, 33.3], [3.45, 4.84, 33.14], [1.93, 8.89, 33.14], [4.67, 9.94, 31.98], [0.72, 5.9, 31.98], [0.34, 8.07, 31.82], [5.05, 4.02, 31.81], [4.06, 6.32, 31.51], [1.32, 2.27, 31.5], [2.3, 4.58, 31.2], [3.08, 8.63, 31.21], [3.46, 2.7, 31.04], [1.93, 6.75, 31.05], [4.68, 7.81, 29.9], [0.71, 3.76, 29.86], [0.34, 5.93, 29.72], [5.05, 9.98, 29.73], [4.08, 4.18, 29.41], [1.33, 8.23, 29.43], [2.3, 2.43, 29.13], [3.09, 6.48, 29.16], [3.46, 8.68, 28.97], [1.93, 4.63, 28.96], [4.68, 5.69, 27.83], [0.74, 9.74, 27.84], [0.39, 3.78, 27.53], [5.04, 7.87, 27.67], [4.05, 2.06, 27.25], [1.36, 6.11, 27.21], [2.37, 8.36, 27.1], [3.07, 4.33, 27.11], [3.49, 6.52, 26.99], [1.96, 2.39, 26.99], [4.68, 0.15, 38.18], [0.71, 12.29, 38.18], [0.28, 14.48, 37.98], [5.1, 10.44, 37.98], [4.08, 12.73, 37.85], [1.3, 0.59, 37.85], [2.28, 11.01, 37.38], [3.11, 15.05, 37.38], [3.44, 1.03, 37.39], [1.94, 13.17, 37.39], [4.65, 14.19, 36.15], [0.73, 2.06, 36.15], [0.34, 12.35, 35.96], [5.04, 0.21, 35.96], [4.06, 10.61, 35.72], [1.32, 14.65, 35.71], [2.32, 0.75, 35.39], [3.06, 12.89, 35.39], [3.45, 15.06, 35.21], [1.93, 11.02, 35.21], [4.66, 12.07, 34.06], [0.72, 16.12, 34.06], [0.33, 10.2, 33.9], [5.05, 14.25, 33.9], [4.06, 0.37, 33.6], [1.32, 12.51, 33.6], [2.31, 14.8, 33.3], [3.07, 10.76, 33.3], [3.45, 12.93, 33.14], [1.93, 0.79, 33.14], [4.67, 1.85, 31.97], [0.71, 13.99, 31.97], [0.34, 16.16, 31.82], [5.04, 12.12, 31.82], [4.06, 14.42, 31.51], [1.33, 10.37, 31.51], [2.31, 12.67, 31.2], [3.07, 0.53, 31.2], [3.46, 10.8, 31.05], [1.93, 14.85, 31.04], [4.66, 15.89, 29.88], [0.71, 11.86, 29.88], [0.34, 14.03, 29.72], [5.05, 1.88, 29.72], [4.05, 12.27, 29.41], [1.31, 0.12, 29.38], [2.31, 10.53, 29.14], [3.06, 14.57, 29.13], [3.45, 0.58, 28.95], [1.91, 12.73, 28.93], [4.67, 13.78, 27.84], [0.73, 1.6, 27.79], [0.34, 11.87, 27.63], [4.97, 15.9, 27.64], [4.08, 10.14, 27.28], [1.24, 14.16, 27.06], [2.39, 0.25, 27.02], [3.08, 12.37, 27.09], [3.39, 14.48, 27.0], [1.92, 10.56, 26.94]], "largest_force_eV_per_A": 0.054}, "notes_on_the_results": {"warnings": ["Bi₂MoO₆'s bare levels, and so the dipole, are those of its partly filled plane, and may be far from a real surface's. So may the line-up, where the crystals hardly bond.", "The Fermi level has reached r²SCAN's own conduction band, whose carriers hold it back, so the barriers are less sure. The edges are read just behind the relaxed atoms.", "The joined cell has rearranged, moving an atom of O in Bi₂MoO₆ by 2.1 Å, and another search could end elsewhere.", "The crystals have begun to react or mix, and the values include that. These atoms have lost at least half of their shortest bonds to their own crystal, and are bonded to the other: 1 O of Bi₂MoO₆ (from Bi to V)."]}, "run_times": ["structure search with the learned potential PET-MAD and D3 (246 atoms): 1,431 s on 16 vCPUs (AMD EPYC).", "r²SCAN+rVV10 potentials and edges of a bulk crystal in our DFT code (36 atoms): 11 s on 16 vCPUs (AMD EPYC).", "HSE06 band edges of a bulk crystal in our DFT code (36 atoms): 47 s on 60 vCPUs (AMD EPYC).", "r²SCAN+rVV10 relaxation of a slab in our DFT code, 8 runs (120 to 246 atoms): 161 to 3,647 s each on 16 vCPUs (AMD EPYC, Intel Xeon).", "r²SCAN+rVV10 single point of a slab in our DFT code, 3 runs (246 atoms): 583 to 734 s each on 60 vCPUs (Intel Xeon).", "r²SCAN+rVV10 single point of a slab in our DFT code, 4 runs (120 to 126 atoms): 70 to 271 s each on 16 vCPUs (Intel Xeon)."]}